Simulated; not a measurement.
{"material": "Cmcm DyCl₃(021) on Fm-3m CaF₂(111)", "family": "junctions of semiconductors and insulators", "design": {"substrate": "CaF2", "film": "DyCl3", "fit": 1}, "method": "One abrupt interface between two stoichiometric slabs in vacuum, at 0 K, with the film strained to the substrate. Indices are on the axes of each space group's standard setting. Each crystal was relaxed beforehand in r²SCAN+rVV10 in VASP. The learned potential PET-MAD ranked its faces and endings, and with D3 chose the arrangement, and but for magnetic metals and some other magnets set the film's thinning and inner displacements and each slab's far face, which DFT holds as they are. r²SCAN+rVV10 in our DFT code (PAW, 480 eV, dipole correction) relaxed up to 6 Å on each side of the interface, and the same atoms of each slab alone, for up to three pairs of endings. The values are those of the pair with the highest work of separation less the cost of its two cuts, which is the potential's less what the bare slabs gain in DFT. Band edges are those of the unstrained bulk crystals in HSE06, plus any spin–orbit shift from r²SCAN in VASP, lined up by the atoms' potentials in each slab's middle, and followed to the interface along any field there.", "check_against_measurements": {"summary": "The valence offsets were compared with published measurements on 103 pairs, whatever face was measured, and the conduction offsets on 40, many of them derived from measured gaps. They were 0.91 and 0.93 eV off (root mean square). Half of the valence offsets were within 0.38 eV, but 19 missed by over 1 eV, and the worst by 3.9 eV. Sorted afterwards, those with a face that is said to be made neutral by a partly filled plane, or with a warning of a field, did no better than predicting no change, and those with a gap of over 6 eV were about 1.2 eV off. The work and the dipole are unchecked. About a fifth of the library was added after this comparison: most of its magnets, ordered alloys and semimetals, every crystal of over 24 atoms, and those with Pr, Nd or a noble gas.", "properties": {"valence offset": {"bar": "missed, with a mean error in a change of 0.92 eV, against a bar of 0.35 and 1.76 for predicting no change", "least_change_taken_as_resolved": "0.95 eV"}, "conduction offset": {"bar": "missed, with a mean error in a change of 0.70 eV, against a bar of 0.35 and 1.42 for predicting no change", "least_change_taken_as_resolved": "0.95 eV"}}}, "known_limit": "Where our DFT code holds a lanthanide's 4f shell in the core, it uses pslibrary's PAW files with an added f projector. That projector was set by agreement with VASP, so a repeat in VASP isn't wholly independent. Our DFT code often warns that a k-mesh, which is shifted off Γ, lacks the crystal's symmetry. For 107 bulk crystals with that warning, the HSE06 gaps were within 0.1 eV of VASP's. Its effect on the slabs is untested.", "warnings": ["The 4f electrons of Dy are held in the core, as for a trivalent atom, by pslibrary's PAW files with an added f projector that was set by agreement with VASP.", "Nothing tests how far the two crystals would react in time, or whether this interface could be grown. Other faces, endings or oxygen contents can give very different values."], "caution": "Some of these results are doubtful; see the notes after them.", "substrate": {"formula": "CaF2", "space_group": "Fm-3m", "lattice_lengths_A": [5.427, 5.427, 5.427], "face": "(111)", "cells_in_the_ending": 1, "outer_planes_before_relaxing": "F, Ca at 0.8 Å, F at 1.6 Å", "on_the_relaxed_bare_face": "each element's outermost atom lies at a depth of 0.0 Å for F and 0.8 Å for Ca", "hse06_gap_eV": 9.49, "r2scan_rvv10_gap_without_spin_orbit_coupling_eV": 7.94, "spin_orbit_coupling_included": false, "bare_ionisation_energy_eV": 9.67, "bare_electron_affinity_eV": 0.18}, "film": {"formula": "DyCl3", "space_group": "Cmcm", "lattice_lengths_A": [3.777, 11.799, 8.463], "face": "(021)", "cells_in_the_ending": 1, "outer_planes_before_relaxing": "Cl, DyCl at 1.9 Å, Cl at 2.7 Å", "on_the_relaxed_bare_face": "each element's outermost atom lies at a depth of 0.0 Å for Cl and 1.7 Å for Dy", "note": "The lattice lengths are the unstrained crystal's, and the bare levels the strained film's.", "hse06_gap_eV": 4.78, "r2scan_rvv10_gap_without_spin_orbit_coupling_eV": 3.98, "spin_orbit_coupling_included": true, "bare_ionisation_energy_eV": 8.46, "bare_electron_affinity_eV": 3.67}, "fit": "1 cell of DyCl₃(021) on 3 of CaF₂(111), with [100] along [10-1], in 38.3 Å² and 86 atoms; the film is strained by +1.6% and −3.4% in the plane and +1.4% along its normal", "values": {"valence_offset_eV": 2.76, "conduction_offset_eV": -1.95, "work_of_separation_J_per_m2": 0.36, "shortest_distance_across_A": 2.22, "interface_dipole_eV": 1.54, "alignment": "straddling (type I), with the lower conduction edge in DyCl₃ and the higher valence edge in DyCl₃"}, "standard_errors": {"work_of_separation_J_per_m2": 0.01, "valence_offset_eV": 0.08, "conduction_offset_eV": 0.08, "interface_dipole_eV": 0.11, "shortest_distance_across_A": 0.01}, "definitions": {"valence_offset_eV": "The film's valence edge less the substrate's.", "conduction_offset_eV": "The film's conduction edge less the substrate's.", "work_of_separation_J_per_m2": "The energy to part the interface into two relaxed slabs, with the film still strained.", "shortest_distance_across_A": "The shortest distance between an atom of the substrate and one of the film.", "interface_dipole_eV": "How far joining raises the film's levels against the substrate's, from where a common vacuum level puts them.", "standard_errors": "Rough allowances for tied endings, a field in a slab, charge in r²SCAN's bands or a semimetal's gap on the k-mesh. They aren't statistical, and leave out the method's own error."}, "search": ["the learned potential PET-MAD, with D3's dispersion, relaxed 32 placings of 2 pairs of endings, and has a work of separation of 0.40 J/m² for this one", "CaF₂ ends, before relaxing and in one cell of its face, in F, Ca at 0.8 Å, F at 1.6 Å", "DyCl₃ ends, before relaxing and in one cell of its face, in Cl, DyCl at 1.9 Å, Cl at 2.7 Å", "the potential has no spin, and was given Y in place of Dy"], "other_endings": ["in the same DFT with DyCl₃ ending in Cl, DyCl at 1.6 Å, Cl at 2.1 Å, which ranks 0.02 J/m² behind: valence offset +2.91 eV, conduction offset −1.79 eV, dipole +1.77 eV and work of separation 0.34 J/m², with a bare ionisation energy of 8.53 eV for DyCl₃ and Dy–F nearest across (its joined cell's furthest atom, of F, moved 1.07 Å)", "another pair of endings ties with the first, in this ranking or in the potential's alone, so its values could have come first"], "bonding": "shortest distance across 2.22 Å (Dy–F, the film's atom first); contacts within 1.17 times their covalent radii and 0.7 Å of both atoms' shortest: Dy–F 2.6 per nm² at 2.22 Å, Cl–Ca 2.6 per nm² at 2.78 Å", "structure": {"cell_A": [[3.837, 0.0, 0.0], [-1.919, 9.97, 0.0], [0.0, 0.0, 51.84]], "symbols": "F Ca F F Ca F F Ca F F Ca F F Ca F F Ca F F Ca F F Ca F F Ca F F Ca F F Ca F F Ca F F Ca F F Ca F F Ca F F Ca F F Ca F F Ca F Cl Cl Dy Cl Cl Dy Cl Cl Cl Cl Dy Cl Cl Dy Cl Cl Cl Cl Dy Cl Cl Dy Cl Cl Cl Cl Dy Cl Cl Dy Cl Cl", "substrate_atoms": 54, "positions_from_the_learned_potential_A": [[0.0, 0.0, 6.6], [1.92, 1.11, 7.41], [0.0, 2.22, 8.2], [1.92, 1.11, 9.74], [-0.0, 2.21, 10.52], [1.92, 9.97, 11.31], [0.0, 2.22, 12.88], [0.0, 0.0, 13.67], [1.92, 1.11, 14.45], [0.0, 0.0, 16.02], [1.92, 1.11, 16.8], [0.0, 2.22, 17.58], [1.95, 1.1, 19.15], [0.04, 2.22, 19.9], [0.02, 0.05, 20.73], [0.1, 2.37, 22.33], [-1.82, 9.95, 23.02], [2.05, 1.02, 23.68], [1.92, 3.33, 6.6], [0.0, 4.43, 7.41], [1.92, 5.54, 8.2], [0.0, 4.43, 9.74], [1.92, 5.54, 10.52], [1.92, 3.32, 11.31], [1.92, 5.54, 12.88], [1.92, 3.32, 13.67], [0.0, 4.43, 14.45], [1.92, 3.32, 16.02], [-0.0, 4.43, 16.8], [1.92, 5.54, 17.58], [-0.0, 4.43, 19.17], [1.88, 5.52, 19.95], [1.98, 3.29, 20.72], [1.75, 5.42, 22.36], [2.03, 3.24, 23.06], [-0.82, 4.87, 24.54], [0.0, 6.65, 6.6], [1.92, 7.75, 7.41], [0.0, 8.86, 8.2], [1.92, 7.75, 9.74], [-0.0, 8.86, 10.52], [0.0, 6.64, 11.31], [0.0, 8.86, 12.88], [-0.0, 6.65, 13.67], [1.92, 7.75, 14.45], [-0.0, 6.65, 16.02], [1.92, 7.75, 16.8], [0.0, 8.86, 17.58], [1.9, 7.75, 19.19], [0.0, 8.86, 19.92], [-0.07, 6.6, 20.79], [0.05, 8.82, 22.21], [-0.04, 6.72, 23.12], [1.93, 7.8, 23.78], [-1.0, 9.56, 45.24], [-1.0, 6.71, 43.77], [0.92, 8.69, 43.52], [0.92, 4.1, 42.77], [-1.0, 9.83, 42.02], [2.84, 5.16, 41.28], [0.92, 7.17, 41.11], [2.84, 2.4, 40.61], [0.92, 4.66, 39.3], [0.92, 9.88, 38.81], [0.92, 1.91, 38.65], [-1.0, 7.35, 37.85], [2.84, 2.97, 37.15], [0.92, 8.41, 36.35], [0.92, 0.43, 36.2], [0.92, 5.65, 35.71], [-1.0, 7.92, 34.39], [0.92, 3.17, 33.9], [2.84, 5.17, 33.74], [2.84, 0.64, 32.95], [0.92, 6.23, 32.24], [0.92, 1.7, 31.45], [2.84, 3.69, 31.29], [-1.0, 8.89, 30.8], [2.84, 1.15, 29.48], [-1.0, 6.42, 29.03], [0.91, 8.36, 28.82], [0.93, 3.86, 28.54], [-1.01, 9.33, 27.26], [2.87, 4.56, 26.73], [0.93, 6.5, 26.34], [0.96, 2.88, 25.64]], "relaxed_positions_A": [[0.0, 0.0, 6.6], [1.92, 1.11, 7.41], [0.0, 2.22, 8.2], [1.92, 1.11, 9.74], [-0.0, 2.21, 10.52], [1.92, 9.97, 11.31], [0.0, 2.22, 12.88], [0.0, 0.0, 13.67], [1.92, 1.11, 14.45], [0.0, 0.0, 16.02], [1.92, 1.11, 16.8], [0.0, 2.22, 17.58], [1.94, 1.1, 19.13], [0.03, 2.23, 19.91], [0.02, 0.06, 20.72], [0.1, 2.39, 22.3], [-1.83, 9.96, 23.01], [2.04, 1.03, 23.61], [1.92, 3.33, 6.6], [0.0, 4.43, 7.41], [1.92, 5.54, 8.2], [0.0, 4.43, 9.74], [1.92, 5.54, 10.52], [1.92, 3.32, 11.31], [1.92, 5.54, 12.88], [1.92, 3.32, 13.67], [0.0, 4.43, 14.45], [1.92, 3.32, 16.02], [0.0, 4.43, 16.8], [1.92, 5.54, 17.58], [-0.0, 4.44, 19.15], [1.88, 5.53, 19.96], [1.97, 3.3, 20.69], [1.73, 5.41, 22.31], [2.03, 3.25, 23.05], [-0.84, 4.88, 24.48], [0.0, 6.65, 6.6], [1.92, 7.75, 7.41], [0.0, 8.86, 8.2], [1.92, 7.75, 9.74], [-0.0, 8.86, 10.52], [0.0, 6.64, 11.31], [0.0, 8.86, 12.88], [0.0, 6.65, 13.67], [1.92, 7.75, 14.45], [0.0, 6.65, 16.02], [1.92, 7.75, 16.8], [0.0, 8.86, 17.58], [1.9, 7.75, 19.17], [-0.0, 8.86, 19.93], [-0.07, 6.61, 20.77], [0.04, 8.82, 22.2], [-0.03, 6.72, 23.13], [1.93, 7.81, 23.72], [-1.0, 9.54, 45.15], [-1.0, 6.69, 43.68], [0.92, 8.68, 43.43], [0.92, 4.09, 42.68], [-1.0, 9.82, 41.93], [2.84, 5.14, 41.19], [0.92, 7.16, 41.02], [2.84, 2.39, 40.52], [0.92, 4.65, 39.21], [0.92, 9.87, 38.72], [0.92, 1.9, 38.56], [-1.0, 7.33, 37.76], [2.84, 2.96, 37.06], [0.92, 8.39, 36.26], [0.92, 0.42, 36.11], [0.92, 5.64, 35.62], [-1.0, 7.91, 34.3], [0.92, 3.16, 33.81], [2.84, 5.16, 33.65], [2.84, 0.62, 32.86], [0.92, 6.22, 32.15], [0.92, 1.68, 31.36], [2.84, 3.68, 31.2], [-1.0, 8.89, 30.7], [2.84, 1.14, 29.38], [-1.0, 6.42, 28.93], [0.92, 8.37, 28.75], [0.93, 3.86, 28.46], [-1.0, 9.33, 27.15], [2.86, 4.57, 26.67], [0.92, 6.52, 26.25], [0.92, 2.88, 25.57]], "largest_force_eV_per_A": 0.067}, "notes_on_the_results": {"warnings": ["The joined cell has rearranged, moving an atom of Cl in DyCl₃ by 1.9 Å, and another search could end elsewhere."]}, "run_times": ["structure search with the learned potential PET-MAD and D3 (86 atoms): 163 s on 16 vCPUs (Intel Xeon).", "r²SCAN+rVV10 potentials and edges of a bulk crystal in our DFT code, 2 runs (3 to 8 atoms): 7 to 9 s each on 16 vCPUs (AMD EPYC, Intel Xeon).", "HSE06 band edges of a bulk crystal in our DFT code (3 atoms): 5 s on 16 vCPUs (Intel Xeon).", "HSE06 band edges of a bulk crystal in our DFT code (8 atoms): 21 s on 16 vCPUs (AMD EPYC).", "r²SCAN+rVV10 relaxation of a slab in our DFT code, 5 runs (32 to 86 atoms): 15 to 362 s each on 16 vCPUs (AMD EPYC, Intel Xeon).", "r²SCAN+rVV10 single point of a slab in our DFT code, 5 runs (32 to 86 atoms): 11 to 119 s each on 16 vCPUs (AMD EPYC, Intel Xeon)."]}